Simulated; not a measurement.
{"series": "Substitutional Co at the ⟨100⟩ edge dislocation in bcc elements", "what_changes": "the host", "about": "These values are gathered from the members' own records, and the series may have further members that aren't given here. A pair of members is compared in the methods that have both. The methods disagree on it if two put it in opposite orders, each by more than any stated margin, and it's otherwise too close to tell if one is within that margin. Signs are counted likewise. A percentage is null where the mean size is within the margin. Agreement between methods doesn't show that they're right.", "quantities": [{"quantity": "the binding energy at the best place found, in eV (positive for attraction)", "methods_and_checks": ["Plane-wave PAW DFT, on periodic arrays of dislocations 1 to 4 nm apart. PBEsol relaxed the structures, or RPBE those of Fe, Co and Ni, and the other methods are single points. This kind of calculation narrowly missed its check against measurements. r²SCAN gave 9 of 13 bindings within a factor of 1.5 (median error 18%), while H in Al, N in Fe, O in Ta and Ag in Al were 36 to 70% too weak. Differences between like cases had 13 of 16 signs right, but a median error of 53%, where 50% was allowed. That covers only the hosts Al, Fe, Ni, Cu, Ag, Ta and W."], "members": [{"member": "Ta", "PBEsol": 1.79, "r²SCAN": 1.69, "RPBE": 1.66}, {"member": "W", "PBEsol": 2.53, "r²SCAN": 2.11, "RPBE": 2.2}], "agreement": {"margin": 0.03, "all methods": {"on_each_member's_sign": {"agree": 2, "disagree": 0}, "on_each_pair's_order": {"agree": 1, "disagree": 0}}, "r²SCAN against PBEsol": {"on_each_member's_sign": {"agree": 2, "disagree": 0}, "on_each_pair's_order": {"agree": 1, "disagree": 0}, "mean_difference": -0.26, "mean_absolute_difference_as_percent_of_the_mean_size": 12.0, "mean_absolute_difference_in_changes_between_members_as_percent_of_their_mean_size": 43.2}, "RPBE against PBEsol": {"on_each_member's_sign": {"agree": 2, "disagree": 0}, "on_each_pair's_order": {"agree": 1, "disagree": 0}, "mean_difference": -0.23, "mean_absolute_difference_as_percent_of_the_mean_size": 10.6, "mean_absolute_difference_in_changes_between_members_as_percent_of_their_mean_size": 27.0}}}]}